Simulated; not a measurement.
{"formula": "Fr2PdBr5", "space_group": "P4/mmm", "property": "magnetic ground state among collinear orders", "method": {"name": "r²SCAN+rVV10", "program": "dft", "known_error": "On insulators without a U in our tests, it told rightly whether a magnet has a net moment or is an antiferromagnet in 124 of 135, missed measured ordered moments by 0.4 μB on average, and gave an order to 9 of 22 that really have none."}, "notes": ["The moments are spins alone, and a site's is that within a sphere whose radius is about 0.4 of its atom's shortest bond.", "Nearly all the compounds of Fr from which the hull is built are copies of like elements' compounds, so a missing competing phase is likelier than usual."], "caution": "Some of these results are doubtful; see the notes after them.", "values": {"magnetic_order": "antiferromagnetic", "kind_of_order_is_decided_in_this_method": true, "net_moment_μB_per_formula_unit": 0.0, "site_moments_μB": {"Pd": [0.16, -0.16]}, "list_of_orders": [{"order": "the ground state's order (spins opposed in all of the Pd–Pd pairs at 5.36 Å and half at 7.51 Å)", "energy_meV_per_magnetic_atom": -13.8}, {"order": "spins opposed in all of the Pd–Pd pairs at 5.36 Å and all at 7.51 Å", "energy_meV_per_magnetic_atom": -12.6}, {"order": "spins opposed in all of the Pd–Pd pairs at 5.36 Å and none at 7.51 Å", "energy_meV_per_magnetic_atom": -10.2}, {"order": "no moments", "energy_meV_per_magnetic_atom": 0}]}, "structure": {"cell": {"a": 7.515, "c": 5.362}, "sites": [["Fr", "2e", 0, 0.5, 0.5], ["Pd", "1a", 0, 0, 0], ["Br", "1b", 0, 0, 0.5], ["Br", "4j", 0.2345, 0.2345, 0]], "relaxed_in": "r²SCAN+rVV10", "starting_structure": "a guess, made by putting other elements into another crystal's structure, with its cell estimated from like compounds, by learned potentials and a fit to DFT's volumes"}, "ground_state": {"method": "r²SCAN+rVV10", "program": "dft", "energy_above_hull_meV_per_atom": 0}, "notes_on_the_results": {"notes": ["By their coarse meshes of k-points, the list's energies can be several meV off.", "Spins are opposed in all of the Pd–Pd pairs at 5.36 Å and in half at 7.51 Å. The spins form alternating (101) layers, 4.4 Å apart. The pairs that Br bridges at over 140° are Pd–Br–Pd at 5.36 Å (180°), all opposed.", "This is the lowest state found from seven collinear starts. The list's distances and energies, per Pd, are from rougher runs with fewer k-points, on the structure relaxed from parallel spins. With the full k-points, and relaxed only where that promised a gain, this state lies 5.1 meV per Pd below the state without moments. Relaxing this order promised next to no gain, so its structure is the one to which the parallel start relaxed.", "Its bands and formation energy have no values with spin–orbit coupling, since the further runs for that didn't find the crystal's gap again, even without the coupling.", "The sizes of their spin moments in μB with the coupling, and in brackets without it, are: Pd 0.20 (0.20).", "In r²SCAN+rVV10, a gap as narrow as this crystal's is often half the real one, or less."]}}